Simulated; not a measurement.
{"material": "R-3m B₆O(0001) on P2/c InNbO₄(010)", "family": "junctions of semiconductors and insulators", "design": {"substrate": "InNbO4", "film": "B6O", "fit": 1}, "method": "One abrupt interface between two stoichiometric slabs in vacuum, at 0 K, with the film strained to the substrate. Indices are on the axes of each space group's standard setting. Each crystal was relaxed beforehand in r²SCAN+rVV10 in VASP. The learned potential PET-MAD ranked its faces and endings, and with D3 chose the arrangement, and but for magnetic metals and some other magnets set the film's thinning and inner displacements and each slab's far face, which DFT holds as they are. r²SCAN+rVV10 in our DFT code (PAW, 480 eV, dipole correction) relaxed up to 6 Å on each side of the interface, and the same atoms of each slab alone, for up to three pairs of endings. The values are those of the pair with the highest work of separation less the cost of its two cuts, which is the potential's less what the bare slabs gain in DFT. Band edges are those of the unstrained bulk crystals in HSE06, plus any spin–orbit shift from r²SCAN in VASP, lined up by the atoms' potentials in each slab's middle, and followed to the interface along any field there.", "check_against_measurements": {"summary": "The valence offsets were compared with published measurements on 103 pairs, whatever face was measured, and the conduction offsets on 40, many of them derived from measured gaps. They were 0.91 and 0.93 eV off (root mean square). Half of the valence offsets were within 0.38 eV, but 19 missed by over 1 eV, and the worst by 3.9 eV. Sorted afterwards, those with a face that is said to be made neutral by a partly filled plane, or with a warning of a field, did no better than predicting no change, and those with a gap of over 6 eV were about 1.2 eV off. The work and the dipole are unchecked. About a fifth of the library was added after this comparison: most of its magnets, ordered alloys and semimetals, every crystal of over 24 atoms, and those with Pr, Nd or a noble gas.", "properties": {"valence offset": {"bar": "missed, with a mean error in a change of 0.92 eV, against a bar of 0.35 and 1.76 for predicting no change", "least_change_taken_as_resolved": "0.95 eV"}, "conduction offset": {"bar": "missed, with a mean error in a change of 0.70 eV, against a bar of 0.35 and 1.42 for predicting no change", "least_change_taken_as_resolved": "0.95 eV"}}}, "warnings": ["Nothing tests how far the two crystals would react in time, or whether this interface could be grown. Other faces, endings or oxygen contents can give very different values."], "caution": "Some of these results are doubtful; see the notes after them.", "substrate": {"formula": "InNbO4", "space_group": "P2/c", "lattice_lengths_A": [4.849, 5.783, 5.146], "face": "(010)", "cells_in_the_ending": 1, "outer_planes_before_relaxing": "O₂, In at 0.4 Å, Nb at 1.2 Å, O₂ at 1.6 Å", "on_the_relaxed_bare_face": "each element's outermost atom lies at a depth of 0.0 Å for O, 0.6 Å for In and 1.1 Å for Nb", "hse06_gap_eV": 4.87, "r2scan_rvv10_gap_without_spin_orbit_coupling_eV": 3.82, "spin_orbit_coupling_included": true, "bare_ionisation_energy_eV": 8.0, "bare_electron_affinity_eV": 3.14}, "film": {"formula": "B6O", "space_group": "R-3m", "lattice_lengths_A": [5.373, 5.373, 12.259], "face": "(0001)", "cells_in_the_ending": 1, "outer_planes_before_relaxing": "B₃, B₃O at 1.0 Å, B₃O at 1.8 Å, B₃ at 2.8 Å", "on_the_relaxed_bare_face": "each element's outermost atom lies at a depth of 0.0 Å for B and 0.8 Å for O", "note": "The lattice lengths are the unstrained crystal's, and the bare levels the strained film's.", "hse06_gap_eV": 2.8, "r2scan_rvv10_gap_without_spin_orbit_coupling_eV": 2.11, "spin_orbit_coupling_included": false, "bare_ionisation_energy_eV": 7.45, "bare_electron_affinity_eV": 4.64}, "fit": "2 cells of B₆O(0001) on 2 of InNbO₄(010), with [11-20] along [001], in 49.9 Å² and 208 atoms; the film is strained by +4.3% and −4.3% in the plane and +0.3% along its normal", "values": {"valence_offset_eV": 1.71, "conduction_offset_eV": -0.36, "work_of_separation_J_per_m2": 3.33, "shortest_distance_across_A": 1.41, "interface_dipole_eV": 1.15, "alignment": "straddling (type I), with the lower conduction edge in B₆O and the higher valence edge in B₆O"}, "standard_errors": {}, "definitions": {"valence_offset_eV": "The film's valence edge less the substrate's.", "conduction_offset_eV": "The film's conduction edge less the substrate's.", "work_of_separation_J_per_m2": "The energy to part the interface into two relaxed slabs, with the film still strained.", "shortest_distance_across_A": "The shortest distance between an atom of the substrate and one of the film.", "interface_dipole_eV": "How far joining raises the film's levels against the substrate's, from where a common vacuum level puts them."}, "search": ["the learned potential PET-MAD, with D3's dispersion, relaxed 32 placings, and has a work of separation of 3.45 J/m² for this one", "InNbO₄ ends, before relaxing and in one cell of its face, in O₂, In at 0.4 Å, Nb at 1.2 Å, O₂ at 1.6 Å", "B₆O ends, before relaxing and in one cell of its face, in B₃, B₃O at 1.0 Å, B₃O at 1.8 Å, B₃ at 2.8 Å"], "other_endings": [], "bonding": "shortest distance across 1.41 Å (B–O, the film's atom first); contacts within 1.17 times their covalent radii and 0.7 Å of both atoms' shortest: B–O 6.0 per nm² at 1.41–1.43 Å, B–In 6.0 per nm² at 2.28–2.32 Å", "structure": {"cell_A": [[0.092, 5.145, 0.0], [-9.698, 0.0, 0.0], [0.0, 0.0, 51.2]], "symbols": "O O In Nb O O O O Nb In O O O O In Nb O O O O Nb In O O O O In Nb O O O O Nb In O O O O In Nb O O O O Nb In O O O O In Nb O O O O Nb In O O O O In Nb O O O O Nb In O O O O In Nb O O O O Nb In O O O O In Nb O O O O Nb In O O B B B O B B B B B B O B B B B B B O B B B B B B O B B B B B B O B B B B B B O B B B B B B O B B B B B B O B B B B B B O B B B B B B O B B B B B B O B B B B B B O B B B B B B O B B B B B B O B B B B B B O B B B B B B O B B B", "substrate_atoms": 96, "positions_from_the_learned_potential_A": [[-3.55, 2.28, 6.51], [-1.26, 0.3, 6.51], [0.06, 3.87, 7.1], [-2.41, 1.29, 7.6], [-3.4, 4.9, 8.17], [-1.32, 2.83, 8.17], [-1.36, 0.29, 9.31], [-3.44, 2.29, 9.31], [-2.35, 3.86, 9.8], [-9.68, 1.29, 10.55], [-1.11, 3.07, 10.95], [-3.6, 4.65, 10.95], [-3.64, 2.07, 12.29], [-1.16, 0.51, 12.29], [0.07, 3.86, 12.66], [-2.4, 1.29, 13.47], [-3.38, 4.83, 13.92], [-1.33, 2.89, 13.92], [-1.37, 0.31, 15.09], [-3.43, 2.26, 15.09], [-2.36, 3.86, 15.54], [0.02, 1.29, 16.34], [-1.11, 3.08, 16.71], [-3.6, 4.64, 16.71], [-3.64, 2.07, 18.08], [-1.16, 0.51, 18.08], [0.07, 3.86, 18.45], [-2.4, 1.29, 19.25], [-3.38, 4.83, 19.7], [-1.33, 2.89, 19.7], [-1.37, 0.31, 20.87], [-3.43, 2.26, 20.87], [-2.36, 3.86, 21.32], [0.02, 1.29, 22.13], [-1.11, 3.08, 22.5], [-3.6, 4.64, 22.5], [-3.68, 2.05, 23.85], [-1.15, 0.51, 23.79], [0.04, 3.86, 24.2], [-2.38, 1.28, 25.0], [-3.36, 4.79, 25.37], [-1.27, 2.83, 25.46], [-1.31, 0.26, 26.46], [-3.39, 2.21, 26.67], [-2.42, 3.89, 26.99], [-0.08, 1.14, 27.89], [-1.03, 3.54, 28.4], [-3.58, 4.67, 28.07], [-8.4, 2.28, 6.51], [-6.11, 0.3, 6.51], [-4.78, 3.87, 7.1], [-7.26, 1.29, 7.6], [-8.25, 4.9, 8.17], [-6.17, 2.83, 8.17], [-6.21, 0.29, 9.31], [-8.29, 2.29, 9.31], [-7.2, 3.86, 9.8], [-4.83, 1.29, 10.55], [-5.96, 3.07, 10.95], [-8.45, 4.65, 10.95], [-8.49, 2.07, 12.29], [-6.01, 0.51, 12.29], [-4.78, 3.86, 12.66], [-7.25, 1.29, 13.47], [-8.23, 4.83, 13.92], [-6.18, 2.89, 13.92], [-6.22, 0.31, 15.09], [-8.28, 2.26, 15.09], [-7.2, 3.86, 15.54], [-4.83, 1.29, 16.34], [-5.96, 3.08, 16.71], [-8.45, 4.64, 16.71], [-8.49, 2.07, 18.08], [-6.01, 0.51, 18.08], [-4.78, 3.86, 18.45], [-7.25, 1.29, 19.25], [-8.23, 4.83, 19.7], [-6.18, 2.89, 19.7], [-6.22, 0.31, 20.87], [-8.28, 2.26, 20.87], [-7.2, 3.86, 21.32], [-4.83, 1.29, 22.13], [-5.96, 3.08, 22.5], [-8.45, 4.64, 22.5], [-8.48, 2.07, 23.95], [-6.05, 0.5, 23.89], [-4.77, 3.85, 24.16], [-7.24, 1.26, 25.11], [-8.29, 4.8, 25.56], [-6.13, 2.9, 25.54], [-6.21, 0.32, 26.66], [-8.26, 2.22, 26.83], [-7.13, 3.87, 26.96], [-4.58, 1.47, 28.34], [-5.97, 3.32, 28.47], [-8.18, 4.75, 28.47], [-0.91, 2.22, 44.69], [-2.32, 1.41, 44.66], [-2.31, 3.05, 44.66], [-0.11, 4.78, 43.93], [-8.33, 4.8, 43.73], [-0.97, 3.61, 43.72], [-1.0, 0.83, 43.71], [-0.17, 2.22, 43.07], [-2.73, 0.83, 43.05], [-2.69, 3.62, 43.05], [-3.49, 4.81, 42.77], [-2.88, 2.23, 42.01], [-1.32, 3.09, 42.03], [-1.34, 1.35, 42.03], [-8.79, 4.78, 40.72], [-0.68, 3.91, 40.71], [-0.74, 0.51, 40.71], [-3.31, 4.77, 39.88], [-1.81, 4.79, 39.65], [-9.07, 1.01, 39.66], [-9.02, 3.41, 39.66], [-3.38, 2.21, 39.0], [-1.02, 3.41, 39.0], [-1.07, 1.02, 39.0], [-1.88, 2.23, 38.78], [-1.21, 4.79, 37.93], [-9.41, 0.52, 37.95], [-9.34, 3.91, 37.95], [-2.32, 4.78, 36.62], [-8.8, 1.34, 36.61], [-8.78, 3.09, 36.61], [-1.74, 2.2, 35.78], [-0.24, 2.22, 35.55], [-2.6, 1.01, 35.56], [-2.56, 3.41, 35.56], [-1.72, 4.79, 34.9], [-9.15, 0.84, 34.9], [-9.1, 3.59, 34.9], [-0.22, 4.8, 34.68], [-9.31, 2.22, 33.83], [-2.93, 0.52, 33.86], [-2.86, 3.91, 33.86], [-0.71, 2.22, 32.53], [-2.28, 1.33, 32.55], [-2.26, 3.08, 32.53], [-0.04, 4.77, 31.7], [-8.24, 4.8, 31.47], [-0.9, 3.6, 31.46], [-0.93, 0.83, 31.48], [-0.12, 2.22, 30.82], [-2.63, 0.81, 30.87], [-2.62, 3.57, 30.84], [-3.41, 4.78, 30.69], [-2.86, 2.16, 29.83], [-1.35, 3.07, 29.7], [-1.29, 1.32, 29.8], [-5.72, 4.79, 44.69], [-7.12, 3.98, 44.66], [-7.2, 0.47, 44.66], [-5.01, 2.21, 43.93], [-3.52, 2.23, 43.73], [-5.86, 1.04, 43.72], [-5.81, 3.4, 43.71], [-4.97, 4.79, 43.07], [-7.53, 3.41, 43.05], [-7.58, 1.04, 43.05], [-8.38, 2.24, 42.77], [-7.68, 4.8, 42.01], [-6.21, 0.52, 42.03], [-6.14, 3.92, 42.03], [-3.99, 2.21, 40.72], [-5.57, 1.34, 40.71], [-5.55, 3.09, 40.71], [-8.2, 2.2, 39.88], [-6.7, 2.22, 39.65], [-4.17, 3.59, 39.66], [-4.22, 0.84, 39.66], [-8.19, 4.79, 39.0], [-5.92, 0.84, 39.0], [-5.87, 3.59, 39.0], [-6.68, 4.8, 38.78], [-6.1, 2.22, 37.93], [-4.51, 3.09, 37.95], [-4.54, 1.34, 37.95], [-7.22, 2.21, 36.62], [-3.91, 3.91, 36.61], [-3.98, 0.51, 36.61], [-6.54, 4.77, 35.78], [-5.04, 4.79, 35.55], [-7.4, 3.59, 35.56], [-7.45, 0.84, 35.56], [-6.62, 2.21, 34.9], [-4.25, 3.41, 34.9], [-4.3, 1.02, 34.9], [-5.11, 2.23, 34.68], [-4.43, 4.79, 33.84], [-7.74, 3.09, 33.85], [-7.77, 1.34, 33.86], [-5.54, 4.76, 32.55], [-7.12, 3.91, 32.51], [-7.19, 0.51, 32.53], [-4.93, 2.18, 31.77], [-3.42, 2.19, 31.51], [-5.8, 1.0, 31.51], [-5.74, 3.38, 31.49], [-4.9, 4.76, 30.86], [-7.44, 3.42, 30.83], [-7.48, 1.05, 30.83], [-8.3, 2.25, 30.55], [-7.55, 4.85, 29.75], [-6.08, 0.55, 29.84], [-6.06, 3.93, 29.76]], "relaxed_positions_A": [[-3.55, 2.28, 6.51], [-1.26, 0.3, 6.51], [0.06, 3.87, 7.1], [-2.41, 1.29, 7.6], [-3.4, 4.9, 8.17], [-1.32, 2.83, 8.17], [-1.36, 0.29, 9.31], [-3.44, 2.29, 9.31], [-2.35, 3.86, 9.8], [-9.68, 1.29, 10.55], [-1.11, 3.07, 10.95], [-3.6, 4.65, 10.95], [-3.64, 2.07, 12.29], [-1.16, 0.51, 12.29], [0.07, 3.86, 12.66], [-2.4, 1.29, 13.47], [-3.38, 4.83, 13.92], [-1.33, 2.89, 13.92], [-1.37, 0.31, 15.09], [-3.43, 2.26, 15.09], [-2.36, 3.86, 15.54], [0.02, 1.29, 16.34], [-1.11, 3.08, 16.71], [-3.6, 4.64, 16.71], [-3.64, 2.07, 18.08], [-1.16, 0.51, 18.08], [0.07, 3.86, 18.45], [-2.4, 1.29, 19.25], [-3.38, 4.83, 19.7], [-1.33, 2.89, 19.7], [-1.37, 0.31, 20.87], [-3.43, 2.26, 20.87], [-2.36, 3.86, 21.32], [0.02, 1.29, 22.13], [-1.11, 3.08, 22.5], [-3.6, 4.64, 22.5], [-3.67, 2.05, 23.84], [-1.15, 0.51, 23.78], [0.03, 3.87, 24.22], [-2.39, 1.28, 25.01], [-3.33, 4.78, 25.37], [-1.27, 2.82, 25.47], [-1.32, 0.26, 26.47], [-3.41, 2.22, 26.63], [-2.42, 3.88, 27.03], [-0.06, 1.08, 27.9], [-1.02, 3.59, 28.44], [-3.59, 4.72, 28.04], [-8.4, 2.28, 6.51], [-6.11, 0.3, 6.51], [-4.78, 3.87, 7.1], [-7.26, 1.29, 7.6], [-8.25, 4.9, 8.17], [-6.17, 2.83, 8.17], [-6.21, 0.29, 9.31], [-8.29, 2.29, 9.31], [-7.2, 3.86, 9.8], [-4.83, 1.29, 10.55], [-5.96, 3.07, 10.95], [-8.45, 4.65, 10.95], [-8.49, 2.07, 12.29], [-6.01, 0.51, 12.29], [-4.78, 3.86, 12.66], [-7.25, 1.29, 13.47], [-8.23, 4.83, 13.92], [-6.18, 2.89, 13.92], [-6.22, 0.31, 15.09], [-8.28, 2.26, 15.09], [-7.2, 3.86, 15.54], [-4.83, 1.29, 16.34], [-5.96, 3.08, 16.71], [-8.45, 4.64, 16.71], [-8.49, 2.07, 18.08], [-6.01, 0.51, 18.08], [-4.78, 3.86, 18.45], [-7.25, 1.29, 19.25], [-8.23, 4.83, 19.7], [-6.18, 2.89, 19.7], [-6.22, 0.31, 20.87], [-8.28, 2.26, 20.87], [-7.2, 3.86, 21.32], [-4.83, 1.29, 22.13], [-5.96, 3.08, 22.5], [-8.45, 4.64, 22.5], [-8.48, 2.06, 23.93], [-6.06, 0.48, 23.87], [-4.77, 3.85, 24.2], [-7.25, 1.24, 25.11], [-8.31, 4.79, 25.59], [-6.14, 2.86, 25.53], [-6.19, 0.25, 26.59], [-8.24, 2.19, 26.8], [-7.11, 3.85, 26.97], [-4.54, 1.52, 28.42], [-5.95, 3.32, 28.48], [-8.17, 4.71, 28.49], [-0.89, 2.23, 44.72], [-2.29, 1.42, 44.69], [-2.28, 3.06, 44.69], [-0.08, 4.8, 43.97], [-8.3, 4.81, 43.76], [-0.94, 3.63, 43.75], [-0.98, 0.84, 43.74], [-0.14, 2.23, 43.1], [-2.7, 0.85, 43.08], [-2.66, 3.63, 43.08], [-3.46, 4.82, 42.8], [-2.85, 2.24, 42.04], [-1.29, 3.1, 42.06], [-1.31, 1.36, 42.06], [-8.76, 4.8, 40.76], [-0.65, 3.93, 40.74], [-0.71, 0.53, 40.74], [-3.28, 4.79, 39.91], [-1.78, 4.8, 39.68], [-9.04, 1.03, 39.69], [-8.99, 3.42, 39.69], [-3.36, 2.23, 39.03], [-0.99, 3.43, 39.03], [-1.04, 1.03, 39.03], [-1.85, 2.24, 38.81], [-1.18, 4.81, 37.96], [-9.38, 0.53, 37.98], [-9.32, 3.93, 37.98], [-2.3, 4.8, 36.65], [-8.78, 1.35, 36.64], [-8.75, 3.1, 36.64], [-1.71, 2.22, 35.81], [-0.21, 2.23, 35.58], [-2.57, 1.03, 35.59], [-2.53, 3.42, 35.59], [-1.69, 4.8, 34.93], [-9.12, 0.86, 34.93], [-9.08, 3.6, 34.93], [-0.19, 4.81, 34.71], [-9.29, 2.24, 33.86], [-2.91, 0.53, 33.89], [-2.84, 3.92, 33.89], [-0.69, 2.23, 32.55], [-2.26, 1.35, 32.57], [-2.25, 3.1, 32.55], [-0.02, 4.79, 31.72], [-8.22, 4.81, 31.47], [-0.89, 3.61, 31.47], [-0.91, 0.85, 31.5], [-0.1, 2.24, 30.83], [-2.6, 0.83, 30.89], [-2.6, 3.59, 30.86], [-3.39, 4.8, 30.71], [-2.84, 2.18, 29.85], [-1.32, 3.09, 29.72], [-1.25, 1.35, 29.83], [-5.69, 4.8, 44.72], [-7.1, 4.0, 44.69], [-7.18, 0.49, 44.69], [-4.98, 2.22, 43.97], [-3.5, 2.24, 43.76], [-5.83, 1.06, 43.75], [-5.78, 3.41, 43.74], [-4.94, 4.81, 43.1], [-7.5, 3.42, 43.08], [-7.55, 1.06, 43.08], [-8.35, 2.25, 42.8], [-7.65, 4.81, 42.04], [-6.18, 0.53, 42.06], [-6.11, 3.94, 42.06], [-3.96, 2.22, 40.76], [-5.54, 1.35, 40.74], [-5.52, 3.1, 40.74], [-8.18, 2.22, 39.91], [-6.67, 2.23, 39.68], [-4.14, 3.6, 39.69], [-4.19, 0.85, 39.69], [-8.16, 4.8, 39.03], [-5.89, 0.86, 39.03], [-5.84, 3.6, 39.03], [-6.66, 4.81, 38.81], [-6.07, 2.23, 37.96], [-4.49, 3.1, 37.98], [-4.51, 1.36, 37.98], [-7.19, 2.22, 36.65], [-3.88, 3.93, 36.64], [-3.95, 0.53, 36.64], [-6.52, 4.79, 35.81], [-5.01, 4.8, 35.58], [-7.38, 3.6, 35.59], [-7.42, 0.85, 35.59], [-6.59, 2.23, 34.93], [-4.23, 3.43, 34.93], [-4.27, 1.03, 34.93], [-5.09, 2.24, 34.71], [-4.4, 4.8, 33.87], [-7.72, 3.1, 33.88], [-7.74, 1.35, 33.89], [-5.52, 4.77, 32.57], [-7.09, 3.92, 32.53], [-7.17, 0.53, 32.54], [-4.91, 2.19, 31.78], [-3.4, 2.21, 31.53], [-5.78, 1.01, 31.53], [-5.72, 3.39, 31.49], [-4.88, 4.78, 30.87], [-7.42, 3.43, 30.84], [-7.45, 1.05, 30.84], [-8.28, 2.26, 30.57], [-7.54, 4.84, 29.76], [-6.08, 0.55, 29.86], [-6.05, 3.93, 29.77]], "largest_force_eV_per_A": 0.074}, "notes_on_the_results": {"warnings": ["Alone, the slab of B₆O has states deep in its gap, as a face that isn't fully reconstructed does. Its bare levels, the dipole and the work may therefore be far from a real surface's, and so may the line-up where the crystals hardly bond.", "The joined cell has next to no gap in r²SCAN, so the offsets depend on how the states there are filled.", "The crystals have begun to react or mix, and the values include that. These atoms have lost at least half of their shortest bonds to their own crystal, and are bonded to the other: 1 O of InNbO₄ (from In to B)."]}, "run_times": ["structure search with the learned potential PET-MAD and D3 (208 atoms): 666 s on 16 vCPUs (AMD EPYC).", "r²SCAN+rVV10 potentials and edges of a bulk crystal in our DFT code, 2 runs (12 to 14 atoms): 4 to 7 s each on 16 vCPUs (AMD EPYC).", "HSE06 band edges of a bulk crystal in our DFT code, 2 runs (12 to 14 atoms): 8 to 10 s each on 16 vCPUs (AMD EPYC, Intel Xeon).", "r²SCAN+rVV10 relaxation of a slab in our DFT code, 3 runs (96 to 208 atoms): 83 to 658 s each on 16 vCPUs (AMD EPYC).", "r²SCAN+rVV10 single point of a slab in our DFT code, 3 runs (96 to 208 atoms): 29 to 131 s each on 16 vCPUs (AMD EPYC, Intel Xeon)."]}